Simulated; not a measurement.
{"film": "amorphous Ga–Zn oxide (Ga:Zn = 1:2)", "defect": "one added F", "series": "Added F atoms in amorphous Ga–Zn oxide (Ga:Zn = 1:2), from site to site", "method": "Plane-wave PAW DFT in our DFT code, at the one k-point (¼, ¼, ¼) and at the film's own fixed lattice. r²SCAN found the structures, with the middle of a smooth cutoff at 330 eV in the searches and then at 540 eV. HSE06, DD-PBE0 and HISS are single points at those structures, at 510 eV. DD-PBE0 has 1/ε∞ = 0.302 of exact exchange, by the film's calculated ε∞, and HISS is a double range-separated hybrid. An even number of electrons was relaxed without spin, and then tested for a lower magnetic state in r²SCAN, but not in the hybrids. \"HSE06, relaxed\" is no single point, but has each structure converged again in HSE06. At each charge DFT relaxed starting structures about the site. Where a first round of those gave a form of the wanted sort, with an even number of electrons, a learned potential proposed more. The lowest form of that sort was taken, which needn't be the lowest in the cell. Where hops were searched, it then settled, step by step, into any lower minimum that it reaches with its charge kept, either over less than 0.2 eV or, if that minimum is no hop away, by a way no higher than its lowest hop. The film wasn't annealed about it. Only the ion F⁻ was searched, between the film's atoms or in the place of an O that it pushes out. The first starts lay within about 3.5 Å of the chosen O, and were followed wherever they relaxed to. A hop moves the defect by over 1.5 Å, or changes which anions are bonded to each other. It keeps its charge all the way, and in r²SCAN has a barrier back of at least 0.15 eV. Ways on which the charge leaves for a band weren't aimed at, and don't count. A move of under 2.5 Å counts only if the ion both loses a metal and gains one. Changing places with an O was hardly searched. A hop may only cross the void that it's in, and leaving that can take several times as much, so the lowest doesn't show how mobile it is. A hop's barrier is r²SCAN's highest saddle over the start, with no zero-point energy or correction for images. Where it has several, those within 0.1 eV of that one were tested too, and some lower ones, as where its prefactor is large. Its rate adds the waiting time over any of them that lengthens the wait by a quarter or more in some method. An untested one may still be the slowest. A rate is along that one way, and counts no time in any minimum but the start. A hop's end may fall further. A single hop may be undone, so these aren't the activation energies of diffusion. Climbing-image nudged elastic bands (NEBs) ran towards the likeliest neighbouring minima. A saddle was sought at each hump, and any that converged was relaxed down both sides, until saddles, or NEBs with no hump, joined the two ends, or a few rounds had run. The lowest hops found are given, with each sort of end in turn. Rates are from harmonic transition-state theory with quantum modes and no thermal expansion, times Skodje and Truhlar's tunnelling factor for a parabolic barrier. A prefactor is one saddle's rate divided by exp(−barrier/kT), so it includes the zero-point energy, which the barrier leaves out. Every method's rate has r²SCAN's prefactor, in which any other mode within 15 cm⁻¹ of zero counts as 15. The modes are the whole cell's, at the lower cutoff. Structures and charges are r²SCAN's. A way that was still unjoined after a few rounds of NEBs was dropped, unless those put it under every joined hop, in which case more were run. In, Ga and Zn count as bonded to O, F or N within 2.65, 2.35 and 2.5 Å, and to Cl within 0.35 more. Two anions are bonded within 2.1 Å, or 2.3 with Cl. A metal's count of O leaves out an added O₂. Its bond to O is broken or made if it passes that length by 0.15 Å on both sides.", "film's_making": "The film is modelled by 7 cubic, periodic and stoichiometric cells of 156 atoms, with no surface and no hydrogen of their own. A learned potential cooled each from a melt, at 30 K/ps from 1,900 to 700 K, at no pressure. Most compositions were cooled more slowly, but those like this one then tend to crystallise. 1 more of this film's cells was dropped for beginning to crystallise. r²SCAN relaxed the cells to zero pressure, though a cube keeps a shear stress of about 1 GPa, and aged them: it put a vacancy (neutral, and +2) or a proton at each O, or a hydride beside each metal atom, relaxed, undid that and relaxed again, and kept any form that was over 0.04 eV lower with no O–O or metal–metal bond. A wider search can still find lower ones. A sputtered or ALD film isn't made so, and its structure may differ.", "known_errors": "At 14 sites of seven such defects in two compositions, r²SCAN's search was repeated with about twice the starts and paths. Two, of F and Cl in an O's place, found lower starts and hadn't ended. Of the others' 14 lowest barriers, eight stayed within 0.05 eV, and six fell, by 3 to 23%, so a lower hop is often missed. Converged again in cells four times as large, in r²SCAN at the lower cutoff, 13 barriers moved by 0.06 eV (root mean square; 4% of their mean), and one of them by about 20%. Another, which moves 26 atoms, didn't converge there. At the same structures, 94 r²SCAN barriers, none of them O₂'s, differed in VASP by 0.05 eV (root mean square; 4% of their mean), and the oxide ion's by 9%. Against the RPA at the same structures, 131 barriers of F, Cl, N₂ and the oxide ion differed by 8% in r²SCAN, 4% in HSE06, 5% in DD-PBE0 and 14% in HISS (root mean squares, over their mean of 1.3 eV). These defects' prefactors weren't tested, and nor was the harmonic approximation.", "lab_check": "We know of no measured barrier or rate that is surely this defect's, so these values are unchecked.", "cell": {"atoms": "Ga24 Zn48 O84", "side_Å": 12.62, "film's_density_g/cm³": 5.14}, "site": "cell 7, site 122, an O that was chosen at random, apart from its cell's others", "charges": [{"charge": "−1", "start": {"it_is": "a fluoride ion", "its_anions": [{"atom": "F", "its_metals_(and_how_many_O_each_has)": "Zn at 2.03 Å (3 O), Zn at 2.04 Å (3 O), Zn at 2.08 Å (3 O), Zn at 2.47 Å (4 O)", "Bader_charge_e": -0.8}]}, "search": "21 relaxations at neighbouring places, 31 NEBs and 24 saddles, some of which may be the same", "hops": [{"hop": "F moves to another place", "its_move_Å": 2.9, "its_metals": {"kept": "Zn2", "lost": "Zn2", "gained": "Zn"}, "saddles_on_the_way": 4, "film's_change": {"furthest_move": "F by 2.90 Å", "move_over_0.5_Å": "1 F, 4 O, 5 Zn and 1 Ga", "bonds_broken": "6 Zn–O", "bonds_made": "1 Ga–O and 8 Zn–O"}, "saddle": {"its_unstable_mode_moves_most": "F", "its_anions": [{"atom": "F", "its_metals_(and_how_many_O_each_has)": "Zn at 1.95 Å (3 O), Zn at 2.06 Å (3 O), Zn at 2.43 Å (3 O)", "Bader_charge_e": -0.8}], "atoms_within_3.5_Å_of_the_moving_F_xyz": "F 0.00 0.00 0.00; Zn 0.76 -1.60 0.83; Zn 0.06 0.63 -1.96; O -0.77 2.09 -0.89; Zn -2.24 -0.83 0.41; Zn 0.80 2.37 0.18; O -1.01 -1.54 1.70; O 1.63 -0.62 -2.03; Zn -1.86 1.95 0.86; O 0.45 -2.91 -0.57; O 2.47 -1.02 1.38; Zn -0.34 -0.18 3.00; O -1.18 1.47 2.60; O -3.17 0.77 0.07; O 2.02 2.12 1.60; O -2.21 -1.28 -2.28"}, "end": {"it_is": "a fluoride ion", "its_anions": [{"atom": "F", "its_metals_(and_how_many_O_each_has)": "Zn at 2.01 Å (3 O), Zn at 2.01 Å (3 O), Zn at 2.17 Å (4 O)", "Bader_charge_e": -0.8}]}, "end_over_the_start_eV": {"r²SCAN": 0.75, "HSE06": 0.82, "DD-PBE0": 0.9, "HISS": 1.11, "HSE06, relaxed": 0.82}, "barrier_eV": {"r²SCAN": 1.03, "HSE06": 1.08, "DD-PBE0": 1.13, "HISS": 1.23, "HSE06, relaxed": 1.09}, "barrier's_range_across_methods": {"eV": 0.19, "percent_of_their_mean": 17}, "notes": ["It has no rates, as the start or the saddle has another imaginary mode, or the saddle none."]}, {"hop": "F moves to another place", "its_move_Å": 3.29, "its_metals": {"kept": "Zn", "lost": "Zn3", "gained": "Zn3"}, "saddles_on_the_way": 2, "film's_change": {"furthest_move": "F by 3.29 Å", "move_over_0.5_Å": "1 F, 5 O and 4 Zn", "bonds_broken": "1 Ga–O and 2 Zn–O", "bonds_made": "1 Ga–O and 8 Zn–O"}, "saddle": {"its_unstable_mode_moves_most": "F", "its_anions": [{"atom": "F", "its_metals_(and_how_many_O_each_has)": "Zn at 1.93 Å (3 O), Zn at 2.18 Å (3 O), Zn at 2.35 Å (4 O), Zn at 2.37 Å (4 O)", "Bader_charge_e": -0.8}], "atoms_within_3.5_Å_of_the_moving_F_xyz": "F 0.00 0.00 0.00; Zn 1.52 -1.19 -0.17; Zn -1.94 -0.96 0.25; Zn -1.40 1.83 0.49; Zn 1.35 1.90 -0.39; O -0.77 -1.79 1.49; O -0.45 2.03 -1.33; Zn 0.06 -0.40 2.54; O 2.36 0.34 -1.09; O -0.78 1.32 2.28; O -2.85 0.66 -0.17; O 0.85 -2.87 -0.99; O 2.73 -1.22 1.32; O 2.26 1.98 1.38; Zn 0.44 1.52 -3.03", "imaginary_wavenumber_cm⁻¹": 77}, "end": {"it_is": "a fluoride ion", "its_anions": [{"atom": "F", "its_metals_(and_how_many_O_each_has)": "Zn at 2.01 Å (4 O), Zn at 2.10 Å (4 O), Zn at 2.15 Å (4 O), Zn at 2.27 Å (4 O)", "Bader_charge_e": -0.81}]}, "end_over_the_start_eV": {"r²SCAN": 0.67, "HSE06": 0.71, "DD-PBE0": 0.75, "HISS": 0.92, "HSE06, relaxed": 0.72}, "barrier_eV": {"r²SCAN": 1.18, "HSE06": 1.26, "DD-PBE0": 1.29, "HISS": 1.39, "HSE06, relaxed": 1.26}, "barrier's_range_across_methods": {"eV": 0.21, "percent_of_their_mean": 16}, "zero-point_change_eV": -0.05, "rates": {"100 °C": {"prefactor_THz": 45.0, "log10_of_the_rate_per_second": {"r²SCAN": -2.3, "HSE06": -3.3, "DD-PBE0": -3.8, "HISS": -5.1, "HSE06, relaxed": -3.4}, "range_in_decades": 2.8}, "250 °C": {"prefactor_THz": 39.0, "log10_of_the_rate_per_second": {"r²SCAN": 2.2, "HSE06": 1.5, "DD-PBE0": 1.1, "HISS": 0.2, "HSE06, relaxed": 1.4}, "range_in_decades": 2.0}, "400 °C": {"prefactor_THz": 36.0, "log10_of_the_rate_per_second": {"r²SCAN": 4.7, "HSE06": 4.2, "DD-PBE0": 3.9, "HISS": 3.2, "HSE06, relaxed": 4.1}, "range_in_decades": 1.6}}}], "barriers_of_the_other_hops_that_were_found,_in_r²SCAN_at_the_lower_cutoff_eV": [1.44, 1.66, 2.13, 2.55]}], "note_on_the_runs": "A run of rough relaxations has up to four, with the time of all and the steps of the longest.", "run_times": ["rough r²SCAN relaxations of a search, in our DFT code, 6 runs (157 atoms): 263 to 912 s each on 4 vCPUs (Intel Xeon).", "rough r²SCAN bands, with their saddles and descents, in our DFT code, 31 runs (157 atoms): 392 to 4,383 s each on 4 vCPUs (AMD EPYC, Intel Xeon).", "r²SCAN saddle search and single point, in our DFT code, 2 runs (157 atoms): 498 to 827 s each on 8 vCPUs (Intel Xeon).", "single points in HSE06, DD-PBE0, HISS, with the search for lower states, in our DFT code, 4 runs (157 atoms): 37 to 50 s each on one H100.", "HSE06 saddle search and single point, in our DFT code, 2 runs (157 atoms): 24 to 32 s each on one H100.", "r²SCAN relaxation and single point, in our DFT code, 2 runs (157 atoms): 166 to 651 s each on 8 vCPUs (Intel Xeon).", "HSE06 relaxation and single point, in our DFT code, 2 runs (157 atoms): 21 to 22 s each on one H100.", "the whole cell's rough r²SCAN force constants, by finite differences, in our DFT code, 3 runs (157 atoms): 176 to 216 s each on one H100."]}